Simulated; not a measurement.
{"formula": "RaGdCuSe3", "space_group": "Cmcm", "property": "Bader charges", "method": {"name": "r²SCAN+rVV10, with Bader's analysis of the density", "program": "our DFT code", "known_error": "In our tests on over 100 crystals, our DFT code's and VASP's mean charges of an element differed by 0.01 e in the median, and by about 0.3 e at most, in perchlorates, where our DFT code's match a calculation with all the electrons."}, "notes": ["A Bader charge is not an oxidation state: in a salt it's usually smaller, and in an alloy it also counts how the atoms share the space.", "Our own script averages the atoms' charges, and gives any maximum of the density on a bond between two like atoms of a non-metal or metalloid to those atoms.", "The values leave out spin–orbit coupling.", "The remaining notes are on the crystal's structure and ground state.", "Nearly all the compounds of Ra from which the hull is built are copies of like elements' compounds, so a missing competing phase is likelier than usual.", "The gap in r²SCAN+rVV10 is typically 20 to 30% too narrow, by our tests.", "r²SCAN+rVV10 can choose the wrong magnetic order, or give one to a crystal that really has none."], "values": {"mean_charges_e": {"Ra": 1.49, "Gd": 1.84, "Cu": 0.3, "Se": -1.21}, "mean_basin_volumes_Å3": {"Ra": 30.3, "Gd": 17.0, "Cu": 14.8, "Se": 32.7}}, "structure": {"cell": {"a": 4.204, "b": 14.233, "c": 10.713}, "sites": [["Ra", "4c", 0, 0.2558, 0.25], ["Gd", "4a", 0, 0, 0], ["Cu", "4c", 0, 0.5346, 0.25], ["Se", "4c", 0, 0.9367, 0.25], ["Se", "8f", 0, 0.3671, 0.5615]], "relaxed_in": "r²SCAN+rVV10", "starting_structure": "a guess, made by putting other elements into another crystal's structure, with its cell estimated from like compounds, by learned potentials and a fit to DFT's volumes"}, "ground_state": {"method": "r²SCAN+rVV10", "program": "our DFT code", "energy_above_hull_meV_per_atom": 0, "magnetic_order": "antiferromagnetic"}, "run_times": {"this_property": ["Our DFT code, r²SCAN+rVV10 single point with Bader charges (24 atoms, 72 k-points, spin-polarised): 3.2 min on 16 vCPUs (Intel Xeon)."]}}